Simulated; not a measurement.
{"property": "cleavage with guests", "host": "Al", "host_structure": "fcc", "plane": "(1 1 1)", "guest": "Mo on Al sites", "coverage": "3.63 per nm², which is 1 in 4 of the plane's own cells", "series": ["The cleavage of fcc Al on (1 1 1), with guests on Al sites, 1 in 4 cells", "The cleavage of fcc Al on (1 1 1), with Mo on Al sites"], "definition": "The guests lie in an ordered sheet at the cut. The work of separation is the energy to part the crystal at a cut, per unit area, and so is the sum of the two new faces' energies. The rigid one moves the two sides apart with no atom relaxed, and the traction is its slope with the opening. The relaxed work's change for each guest is the guest's energy on the new face less that in the crystal, which is the segregation energy in Rice and Wang's theory of embrittlement. A negative one weakens the crystal. The number of guests is fixed, as in a fast fracture, and every cell is neutral. The relaxed work takes them from their lowest form in the crystal to their lowest on a face, and the rigid one parts the crystal as it has relaxed around them. The rigid values are those of one cut. The cut one layer further along, or one that leaves the guests on the other half, can be weaker. Other defects of the same atoms in the crystal, such as an interstitial guest beside a vacancy, weren't searched, and may be lower. The z axis is the plane's normal, so a slab's upper face is (1 1 1).", "method": "r²SCAN in VASP 6.6.1 (a patched build), on 28 sites that are 16.1 Å thick, in a cell of 5.64 × 5.64 Å at 60°, with about 12.5 Å of vacuum once they're apart. The learned potential PET-MAD ranked the plane's cuts, of which r²SCAN's lowest was taken, and searched the clean faces for a reconstruction in this cell. It then relaxed the guest from the faces' outermost Al sites, and from each sort of Al site in the crystal, in 22 relaxations. r²SCAN relaxed the lowest forms, and every value and structure here is DFT's. In the crystal the plane's lattice and the cell's lean were held, and its height relaxed on the coarser mesh, so the traction at no opening isn't quite zero. Moments were tried with the guest in the crystal and on a face. Proposed forms in which a layer peels off, or a whole dense plane of a clean face slides onto other sites, were left out, since in a metastable crystal they begin another phase. The slab's middle, with 4 of its atoms, was held as in the crystal. The rest was relaxed on 48 k-points, and the energy is on 121 k-points, with Methfessel–Paxton smearing of 0.4 eV and, where its faces differ, a dipole correction. A relaxation had that only if the slab has a gap and its two vacuum levels differ by over 1 eV. The closed cell has the same points in the plane, and its cut was opened by lengthening its third vector, with fewer points along that as it opens, which can move the curve's tail by up to 3% of the work. All values are from plane waves to 600 eV and the PAW datasets Al and Mo_sv_GW. Stresses were corrected for the basis's Pulay stress. The clean cells were run without spin. PBEsol, RPBE and r²SCAN+rVV10 repeated the key energies, and the traction at r²SCAN's peak, as single points on its structures, strained to their own lattices, but for r²SCAN+rVV10, which is on r²SCAN's. The other functionals had the starting moments of r²SCAN's magnetic states, and tried no others. Bader's charges are from critic2. Neighbours are listed out to 3.44 Å, or to 1.22 times the nearest one's distance if that is more, and gaps are those on the k-mesh. There is no spin–orbit coupling, zero-point motion or temperature.", "known_errors": "On the cases calculated so far, the main method missed its check against published measurements, most of them taken from abstracts or at second hand: against solutes' measured enthalpies of segregation to elements' surfaces, the sign was right in 63 of 69. The size was off by 85% (0.33 eV) at the median of 30, and typically 1.7 times the measured one, and the order was right in 87% of the pairs whose measurements differ by over 30%. In a few tests, a finer k-mesh, a thicker slab or single points in a second code, our DFT code, moved a guest's change in the relaxed work by about 0.01 eV, or under 1% of its cell's work. A harder search of 9 random cases moved none by over 0.01 eV. Those forms are included, but a face, or a guest on a site, may have a lower one too. The changes in the rigid work and the traction depend far more on the guest's form, and on how it lies to the cut: with N in AlN, two equally low forms give the first as 0.0 and −1.0 eV. ", "change_in_the_relaxed_work_eV_per_guest": {"r2SCAN": 0.45, "PBEsol": 0.57, "RPBE": 0.48, "r2SCAN+rVV10": 0.49}, "agreement_on_that_change": "The methods agree on the sign. They span 0.12 eV, or 24% of their mean size.", "change_in_the_relaxed_work_percent": {"r2SCAN": 13.8, "PBEsol": 16.8, "RPBE": 17.8, "r2SCAN+rVV10": 13.1}, "change_in_the_rigid_work_eV_per_guest": {"r2SCAN": 0.65, "PBEsol": 0.81, "RPBE": 0.68, "r2SCAN+rVV10": 0.7}, "change_in_the_peak_traction_percent": {"r2SCAN": 20.6, "PBEsol": 28.3, "RPBE": 26.2, "r2SCAN+rVV10": 20.8}, "agreement_on_the_traction's_change": "The methods agree on the sign. They span 7.7 percentage points, or 32% of their mean size.", "relaxed_work_of_separation_J_per_m2": {"with_guests": {"r2SCAN": 2.15, "PBEsol": 2.28, "RPBE": 1.783, "r2SCAN+rVV10": 2.49}, "clean": {"r2SCAN": 1.89, "PBEsol": 1.954, "RPBE": 1.514, "r2SCAN+rVV10": 2.2}}, "peak_traction_GPa": {"with_guests": {"r2SCAN": 16.4, "PBEsol": 15.6, "RPBE": 13.6, "r2SCAN+rVV10": 16.9}, "clean": {"r2SCAN": 13.6, "PBEsol": 12.1, "RPBE": 10.8, "r2SCAN+rVV10": 14.0}}, "cut": {"bonds_broken_in_the_cell": "12 Al–Al of 2.82 Å", "outermost_atoms": "4 Al on both faces", "gap_between_its_atomic_planes_ang": 2.3}, "perfect_crystal_r2SCAN": {"space_group": "Fm-3m (225)", "conventional_cell_to_which_the_indices_refer": {"a_ang": 3.988}, "atoms": [{"element": "Al", "neighbours_ang": "12 Al at 2.820", "bader_charge_e": 0.0}]}, "guest_in_the_crystal_r2SCAN": {"distance_from_the_cut's_middle_ang": 1.12, "neighbours_ang": "6 Al at 2.772, 6 Al at 2.820", "bader_charge_e": -1.53, "expansion_along_the_normal_on_the_coarser_mesh_ang": -0.1, "that_on_the_finer_mesh_estimated_from_its_remaining_stress_ang": -0.04, "starts_on_the_coarser_mesh": [{"start": "one of the search's", "ended": "as the one given"}], "structure": {"cell_ang": [[5.64, 0.0, 0.0], [2.82, 4.884, 0.0], [-2.82, -1.628, 16.023]], "atoms_ang": ["Al 1.410 0.814 1.184", "Al 2.826 1.632 3.416", "Al 4.230 2.442 5.702", "Al 5.637 3.255 8.015", "Al 7.050 4.070 10.294", "Al 8.468 4.889 12.629", "Al 2.828 3.252 1.105", "Al 4.230 4.063 3.416", "Al 5.637 4.886 5.718", "Al 7.050 5.702 8.015", "Al 8.466 6.509 10.317", "Al 9.870 7.318 12.629", "Al 11.280 8.141 14.878", "Al 4.230 0.823 1.105", "Al 5.634 1.632 3.416", "Al 7.050 2.439 5.718", "Al 8.463 3.255 8.015", "Al 9.870 4.078 10.317", "Al 11.272 4.889 12.629", "Al 12.690 5.699 14.878", "Al 5.632 3.252 1.105", "Al 7.050 4.070 3.440", "Al 8.463 4.886 5.718", "Al 9.870 5.699 8.032", "Al 11.274 6.509 10.317", "Al 12.690 7.327 12.550", "Al 14.100 8.141 14.878", "Mo 9.870 5.699 14.878"]}}, "guest_on_a_face_r2SCAN": {"face": "upper", "height_over_the_host's_outermost_atom_ang": -0.27, "neighbours_ang": "3 Al at 2.638, 6 Al at 2.833", "bader_charge_e": -1.59, "work_function_eV": {"upper_face": 4.19, "lower_face": 4.07}, "starts_on_the_coarser_mesh": [{"start": "one of the search's", "ended": "as the one given"}], "structure": {"cell_ang": [[5.64, 0.0, 0.0], [2.82, 4.884, 0.0], [0.0, 0.0, 26.3]], "atoms_ang": ["Al 1.408 0.811 6.206", "Al 2.818 1.626 8.529", "Al 4.228 2.439 10.831", "Al 5.638 3.254 13.158", "Al 7.048 4.068 15.462", "Al 8.466 4.886 17.765", "Al 2.820 3.252 6.207", "Al 4.228 4.067 8.529", "Al 5.633 4.884 10.835", "Al 7.048 5.696 13.158", "Al 8.467 6.504 15.453", "Al 9.868 7.315 17.765", "Al 11.288 8.132 20.114", "Al 4.228 0.814 6.207", "Al 5.637 1.626 8.529", "Al 7.048 2.434 10.835", "Al 8.458 3.254 13.158", "Al 9.868 4.078 15.453", "Al 11.270 4.886 17.765", "Al 12.688 5.708 20.114", "Al 5.636 3.252 6.207", "Al 7.048 4.068 8.533", "Al 8.463 4.884 10.835", "Al 9.868 5.696 13.158", "Al 11.269 6.504 15.453", "Al 12.688 7.324 17.692", "Al 14.088 8.132 20.114", "Mo 9.868 5.696 19.847"]}}, "clean_slab_r2SCAN": {"work_function_eV": 4.08, "largest_move_from_the_crystal's_sites_ang": 0.04}, "rigid_opening_with_guests_r2SCAN": {"columns": ["opening_ang", "energy_J_per_m2", "traction_GPa"], "rows": ["0 | 0.0 | -0.61", "0.25 | 0.183 | 12.9", "0.45 | 0.482 | 16.2", "0.51 | 0.58 | 16.4", "0.65 | 0.806 | 15.8", "0.9 | 1.165 | 12.8", "1.4 | 1.659 | 7.4", "2.2 | 2.042 | 2.91", "apart | 2.27 | –"]}, "rigid_opening_clean_r2SCAN": {"columns": ["opening_ang", "energy_J_per_m2", "traction_GPa"], "rows": ["0 | 0.0 | 0.33", "0.25 | 0.172 | 11.3", "0.45 | 0.427 | 13.6", "0.65 | 0.695 | 12.9", "0.9 | 0.986 | 10.3", "1.4 | 1.387 | 5.84", "2.2 | 1.692 | 2.41", "apart | 1.893 | –"]}, "run_times": ["r²SCAN relaxation of the crystal, in VASP (1 atoms): 97 s on 16 vCPUs (AMD EPYC).", "a search of cuts and their faces on the learned potential PET-MAD (7 atoms): 77 s on 16 vCPUs (AMD EPYC).", "r²SCAN relaxation of a slab, in VASP (7 atoms): 46 s on 16 vCPUs (AMD EPYC).", "r²SCAN relaxation of a slab, from a shake, in VASP (7 atoms): 198 s on 16 vCPUs (AMD EPYC).", "a search of faces in a wider cell on the learned potential PET-MAD (28 atoms): 206 s on 16 vCPUs (AMD EPYC).", "r²SCAN relaxation of a slab, in VASP, 2 runs (28 atoms): 111 to 193 s each on 32 vCPUs (AMD EPYC).", "r²SCAN relaxation of a slab, from a shake, in VASP (28 atoms): 769 s on 32 vCPUs (AMD EPYC).", "a search of a guest's sites on the learned potential PET-MAD (28 atoms): 68 s on 16 vCPUs (AMD EPYC).", "r²SCAN single point of the closed cell, in VASP, 3 runs (28 atoms): 97 to 396 s each on 32 vCPUs (AMD EPYC, Intel Xeon).", "r²SCAN single point of a slab, in VASP, 4 runs (28 atoms): 180 to 1,281 s each on 32 vCPUs (AMD EPYC, Intel Xeon).", "r²SCAN single point of a partly opened cut, in VASP, 13 runs (28 atoms): 197 to 472 s each on 32 vCPUs (AMD EPYC, Intel Xeon).", "PBEsol relaxation of the crystal, in VASP (1 atoms): 20 s on 16 vCPUs (AMD EPYC).", "PBEsol single point of the closed cell, in VASP, 2 runs (28 atoms): 125 to 165 s each on 32 vCPUs (AMD EPYC).", "PBEsol single point of a slab, in VASP, 4 runs (28 atoms): 73 to 146 s each on 32 vCPUs (AMD EPYC, Intel Xeon).", "PBEsol single point of a partly opened cut, in VASP, 2 runs (28 atoms): 100 to 143 s each on 32 vCPUs (AMD EPYC, Intel Xeon).", "RPBE relaxation of the crystal, in VASP (1 atoms): 23 s on 16 vCPUs (AMD EPYC).", "RPBE single point of the closed cell, in VASP, 2 runs (28 atoms): 101 to 134 s each on 32 vCPUs (AMD EPYC).", "RPBE single point of a slab, in VASP, 4 runs (28 atoms): 60 to 144 s each on 32 vCPUs (AMD EPYC).", "RPBE single point of a partly opened cut, in VASP, 2 runs (28 atoms): 137 to 200 s each on 32 vCPUs (AMD EPYC).", "r²SCAN+rVV10 single point of the closed cell, in VASP, 2 runs (28 atoms): 144 to 342 s each on 32 vCPUs (AMD EPYC, Intel Xeon).", "r²SCAN+rVV10 single point of a slab, in VASP, 4 runs (28 atoms): 183 to 365 s each on 32 vCPUs (AMD EPYC).", "r²SCAN+rVV10 single point of a partly opened cut, in VASP, 2 runs (28 atoms): 382 to 403 s each on 32 vCPUs (AMD EPYC).", "r²SCAN trial of moments, in VASP, 2 runs (28 atoms): 388 to 442 s each on 32 vCPUs (AMD EPYC).", "r²SCAN relaxation of the crystal with its guest, in VASP (28 atoms): 303 s on 32 vCPUs (AMD EPYC)."]}